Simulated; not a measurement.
{"reaction": "HfCl4 + CH3CH2OH → Hf(CH3CH2O)Cl3 + HCl", "what": "Protolysis in the gas: the CH3CH2O of CH3CH2OH takes the place of Cl on Hf, and that leaves with its H.", "about": "One reaction of two uncharged molecules in the gas. The first is a precursor for atomic layer or chemical vapour deposition, a fragment of one or the product of its earlier exchanges, and the other a co-reactant, etchant, by-product or radical that it may meet. Such reactions run where doses overlap, and are only analogues of those on a surface. The reaction was listed by rule, so the same pair may react faster in another way, and its molecules may never have been made. Each is taken as a monomer, though some, such as BH3 and many of Al's, dimerise. Formulas show which atoms are joined, and no multiple bonds.", "method": {"program": "PySCF 2.15.1, in Gaussian basis sets with density fitting. Elements beyond Kr have scalar-relativistic core potentials, and lighter ones no relativity.", "search": "The learned potential OrbMol-v2 searched each molecule's shapes, conformers and spins. It sought the path from random guesses with the bonds half made, and by drawing the free molecules together, and followed each saddle down on both sides. Isomers of one complex are taken to interconvert freely.", "structures": "The lowest few forms of each molecule and the lowest path's saddles were relaxed in ωB97X-D3(BJ), in def2-TZVP with def2-SVP on C and H. So were that path's intermediates, and the reactants' complex and the deepest one where the potential binds them by over 34 kJ/mol, in one whole spin. That functional also gave the harmonic vibrations (by finite differences), the dipoles, the Mayer bond orders and the Hirshfeld charges, whose free atoms are spherical, spin-restricted Hartree–Fock ones.", "energies": "Single points on those structures in def2-TZVPD, with no counterpoise correction. ωB97M-V is the main method, and each molecule has the spin that is lowest in it. Open shells are unrestricted, and so is a singlet saddle, pair's complex or molecule with a partly filled d shell, where ωB97X-D3(BJ) finds that lower. Those states were tested for stability only in that functional, from which the others start. The d⁰ molecules of Cr, Ru and Os were tested too, unless a doubt says otherwise, but are taken as open shells only where all four functionals prefer that by 8 kJ/mol or more, since exact exchange favours it. Other singlet molecules are restricted and untested. r²SCAN has no exact exchange, and usually puts barriers too low. Spin–orbit coupling is left out, but for the levels of free O, OH and halogen atoms, which are from separate first-order PBE0 runs in our DFT code.", "CCSD(T)": "On restricted Hartree–Fock orbitals with a frozen core, in def2-TZVPP, plus MP2's change on going to def2-QZVPP. It isn't extrapolated to a complete basis. Transition metals' outer s and p shells, and the d shells of Ga to Br and In to I, are correlated in these valence bases with no counterpoise correction, which overbinds their saddles and complexes (by up to 26 kJ/mol, or 39%, in a few tests in MP2).", "thermal_terms": "Ideal gases at 1 bar, of rigid rotors with unscaled harmonic vibrations, each in one conformer. The entropy of modes under about 100 cm⁻¹ is damped by Grimme's formula. All the methods share these terms.", "rates": "Transition-state theory from the free reactants over each saddle, with Eckart's tunnelling. That is in series with their meeting, as hard spheres 5 Å across, and with the products' parting, by detailed balance with such a meeting (or for a single product, with its falling apart at kT/h). They're forward rates, in the limit of high pressure, with any complex in a steady state. An error of 10 kJ/mol changes one eightfold at 300 °C. The shared entropies' error can be tenfold too, and isn't in the spread."}, "known_errors": ["Against measurements on small molecules, ωB97M-V missed three of our five marks. Its reaction enthalpies are off by 7 kJ/mol on average (8%) in 27 cases with no transition metal, which passed, and by 20 (24%) in 14 with one, which missed. Its 16 rates of abstraction are off threefold on average, which passed. Its 12 other rates are off twentyfold, and their changes between like cases by 106%, which missed. The worst are its only two of transition metals: Ti(NMe2)4 with NH3 is ten million times too slow, for no known reason, and Fe(CO)4 with H2, which changes spin, 20,000 times too fast. Its 20 activation energies are off by 7 kJ/mol (42%), which missed. In that order CCSD(T), which lacks that Ti case, is off by 6%, 16%, elevenfold, eightfold and 21%. Four more cases have no calculated rate. Nearly all the rates are of silanes and germanes, and none is of Mo, W, Ru, Rh or Ir, nor of an exchange between centres, a silylation, an addition to an oxo or a transfer of O.", "In 47 random cases with a rate, most of them small, a separate search from other random starts gave one over ten times higher in 1 (2%), by 300,000 times, and over ten times lower in 2.", "DFT refines only the potential's lowest saddle for a stage, unless that fails. "], "molecules": {"HfCl4": {"spin": "singlet", "reacting_bonds": ["Hf–Cl 2.31 Å, order 1.17"], "charges_e": ["Hf +0.66"], "dipole_D": 0.0, "symmetry_number": 12}, "CH3CH2OH": {"spin": "singlet", "reacting_bonds": ["H–O 0.96 Å, order 0.98"], "dipole_D": 1.66, "symmetry_number": 1}, "Hf(CH3CH2O)Cl3": {"spin": "singlet", "reacting_bonds": ["Hf–O 1.87 Å, order 1.18"], "charges_e": ["Hf +0.70"], "dipole_D": 3.64, "symmetry_number": 1}, "HCl": {"spin": "singlet", "reacting_bonds": ["H–Cl 1.28 Å, order 0.99"], "dipole_D": 1.26, "symmetry_number": 1}}, "reaction_enthalpy_at_298_K_kJ_mol": {"ωB97M-V": -9.3, "PW6B95-D3(BJ)": -6.7, "PBE0-D3(BJ)": -4.3, "r²SCAN-D4": -6.5, "CCSD(T)": -12.4, "range": "8.1 kJ/mol, of values near zero", "signs": "agree"}, "of_which_zero_point_kJ_mol": -10.8, "reaction_entropy_at_298_K_J_mol_K": 0.0, "ωB97M-V_reaction_free_energy_at_1_bar_kJ_mol": {"100 °C": -8.6, "200 °C": -7.7, "300 °C": -6.7, "400 °C": -5.8}, "paths": [{"whole_spin": "singlet", "tries": 264, "path": "The lowest found. A lower one may exist.", "stages": [{"saddle_between": "the reactants' complex and the products' complex, by descents in DFT", "imaginary_mode_cm-1": "345i", "enthalpy_over_the_free_reactants_at_298_K_kJ_mol": {"ωB97M-V": -7.4, "PW6B95-D3(BJ)": -2.8, "PBE0-D3(BJ)": -8.0, "r²SCAN-D4": -14.0, "CCSD(T)": -9.1, "range": "11.2 kJ/mol, 136% of their mean size", "signs": "agree"}, "of_which_zero_point_kJ_mol": -9.0, "entropy_at_298_K_J_mol_K": -154.4, "parting": ["Hf–Cl 2.77 Å, order 0.39", "H–O 1.44 Å, order 0.19"], "forming": ["Hf–O 2.00 Å, order 0.85", "H–Cl 1.40 Å, order 0.72"], "charge_on_the_first_reactants_atoms_e": -0.04, "structure_Å": "Hf 0.00 0.00 0.00; Cl 1.16 -1.73 -1.06; Cl -1.10 0.67 -2.45; Cl 1.17 0.18 2.01; Cl -2.16 -0.51 0.73; C 2.71 2.64 -0.65; H 3.09 1.73 -0.17; H 3.38 3.48 -0.38; H 2.76 2.50 -1.75; C 1.29 2.93 -0.20; H 1.24 3.05 0.89; H 0.91 3.86 -0.67; O 0.41 1.87 -0.57; H -0.33 1.64 -1.79"}], "lowest_complexes_found": [{"what": "the reactants' complex", "enthalpy_over_the_free_reactants_at_298_K_kJ_mol": {"ωB97M-V": -87.7, "PW6B95-D3(BJ)": -81.9, "PBE0-D3(BJ)": -80.4, "r²SCAN-D4": -82.2, "range": "7.3 kJ/mol, 9% of their mean size", "signs": "agree"}, "entropy_at_298_K_J_mol_K": -146.0, "parting": ["Hf–Cl 2.37 Å, order 1.00", "H–O 0.97 Å, order 0.94"], "forming": ["Hf–O 2.28 Å, order 0.34", "H–Cl 2.64 Å, order 0.02"], "charge_on_the_first_reactants_atoms_e": -0.25}]}], "rates": {"°C": [100, 200, 300, 400], "log10_rate_constant_cm3_per_molecule_and_s": {"ωB97M-V": [-13.6, -13.7, -13.7, -13.7], "PW6B95-D3(BJ)": [-14.2, -14.2, -14.2, -14.1], "PBE0-D3(BJ)": [-13.5, -13.6, -13.7, -13.7], "r²SCAN-D4": [-12.6, -12.9, -13.1, -13.2], "CCSD(T)": [-13.3, -13.5, -13.6, -13.6], "range": [1.6, 1.3, 1.1, 0.9]}, "ωB97M-V_log10_chance_per_collision": [-4.1, -4.3, -4.4, -4.4], "ωB97M-V_limited_at_300_°C_by": "a saddle", "ωB97M-V_tunnelling_factor_at_the_highest_saddle": [1.0, 1.0, 1.0, 1.0]}, "run_times": ["search over shapes, conformers and spins, with the learned potential OrbMol-v2, 4 runs (2 to 12 atoms): 10 to 33 s each on 4 vCPUs (AMD EPYC, Intel Xeon).", "ωB97X-D3(BJ) relaxations and vibrations, and single points in four functionals, in PySCF, 2 runs (5 to 12 atoms): 181 to 931 s each on 8 vCPUs (AMD EPYC).", "ωB97X-D3(BJ) relaxations and vibrations, and single points in four functionals, in PySCF, 2 runs (2 to 9 atoms): 8 to 112 s each on 4 vCPUs (AMD EPYC, Intel Xeon).", "search for a reaction's path, with the learned potential OrbMol-v2, 2 runs (14 atoms): 375 to 563 s each on 16 vCPUs (AMD EPYC).", "ωB97X-D3(BJ) saddle search and vibrations, and single points in four functionals, in PySCF (14 atoms): 3,101 s on 8 vCPUs (AMD EPYC).", "ωB97X-D3(BJ) relaxation of a complex, its vibrations, and single points in four functionals, in PySCF (14 atoms): 943 s on 8 vCPUs (AMD EPYC).", "CCSD(T) in a triple-zeta basis, and MP2 in that and a quadruple-zeta one, in PySCF (14 atoms): 3,240 s on 32 vCPUs (Intel Xeon).", "CCSD(T) in a triple-zeta basis, and MP2 in that and a quadruple-zeta one, in PySCF (5 atoms): 256 s on 8 vCPUs (AMD EPYC).", "CCSD(T) in a triple-zeta basis, and MP2 in that and a quadruple-zeta one, in PySCF, 2 runs (2 to 9 atoms): 4 to 73 s each on 4 vCPUs (AMD EPYC, Intel Xeon).", "CCSD(T) in a triple-zeta basis, and MP2 in that and a quadruple-zeta one, in PySCF (12 atoms): 2,294 s on 16 vCPUs (AMD EPYC)."]}